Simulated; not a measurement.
{"formula": "BaBAsS4", "space_group": "Pnma", "property": "phonon spectrum", "method": {"name": "harmonic phonons by finite displacements in r²SCAN+rVV10", "program": "The DFT code for the forces and phonopy 4.13 for the interpolation, with our own scripts for the force constants and sums", "known_error": "In our tests of r²SCAN on insulators without moments, the highest optical frequency at Γ, without any longitudinal shift, was typically 1.3% from the measured one (91 crystals) and the entropy at 298 K 1.2% (62), with nine in ten within about 6 and 4%, but one soft polar mode was 30% too low."}, "notes": ["The force constants are from frozen waves at 8 distinct wavevectors, on a superlattice that is at least 12 Å across.", "The LO–TO splitting is from Born charges and ε∞ found by perturbation theory with r²SCAN.", "The optical frequencies at Γ are without the shift of the longitudinal modes.", "The sums over the modes are given whether or not the crystal survives to each temperature, and leave out anharmonicity and thermal expansion.", "An instability between the calculated wavevectors could be missed, as could a weak one to a uniform strain.", "The Debye temperature is that of a Debye spectrum with the same mean frequency, and can lie far from the usual one, which rests on the sound waves.", "The dispersion's lines are in the reciprocal axes of the conventional cell, and run from Γ up to the wave that doubles the primitive cell. A point with * is interpolated, which is least sure for the lowest branches, and can make a real mode imaginary. At ζ = 0 the longitudinal modes have their shift for that direction.", "Wavevectors q are in the reciprocal axes of the conventional cell.", "The remaining notes are on the crystal's structure and ground state.", "The gap in r²SCAN+rVV10 is typically 20 to 30% too narrow, by our tests."], "values": {"has_imaginary_modes": false, "highest_frequency_cm-1": 955, "optical_frequencies_at_gamma_cm-1": [34, 45, 46, 53, 54, 56, 56, 58, 61, 62, 67, 68, 69, 83, 85, 86, 86, 89, 91, 92, 98, 104, 104, 106, 109, 131, 132, 133, 137, 140, 141, 142, 142, 163, 164, 165, 166, 173, 180, 188, 188, 196, 197, 206, 207, 212, 213, 215, 217, 261, 262, 262, 262, 294, 295, 296, 296, 356, 358, 365, 366, 387, 389, 394, 395, 420, 421, 422, 423, 482, 483, 485, 486, 818, 820, 824, 824, 931, 933, 941, 953], "highest_longitudinal_frequency_at_gamma_cm-1": 955, "frequencies_at_zone_boundary_cm-1": {"q = (1/2, 0, 0)": [20, 20, 32, 32, 51, 51, 52, 52, 57, 57, 58, 58, 67, 67, 68, 68, 82, 82, 88, 88, 91, 91, 95, 95, 96, 96, 106, 106, 130, 130, 137, 137, 138, 138, 142, 142, 165, 165, 169, 169, 179, 179, 190, 190, 197, 197, 206, 206, 213, 213, 217, 217, 261, 261, 262, 262, 295, 295, 296, 296, 357, 357, 369, 369, 393, 393, 397, 397, 421, 421, 422, 422, 483, 483, 486, 486, 819, 819, 824, 824, 933, 933, 947, 947], "q = (0, 0, 1/2)": [22, 22, 27, 27, 48, 48, 52, 52, 56, 56, 62, 62, 65, 65, 65, 65, 85, 85, 87, 87, 91, 91, 94, 94, 102, 102, 108, 108, 132, 132, 139, 139, 141, 141, 142, 142, 164, 164, 166, 166, 180, 180, 187, 187, 197, 197, 207, 207, 213, 213, 221, 221, 262, 262, 262, 262, 295, 295, 296, 296, 361, 361, 364, 364, 388, 388, 394, 394, 421, 421, 422, 422, 484, 484, 485, 485, 821, 821, 822, 822, 932, 932, 954, 954], "q = (1/2, 0, 1/2)": [23, 23, 39, 39, 46, 46, 46, 46, 64, 64, 64, 64, 68, 68, 73, 73, 81, 81, 84, 84, 88, 88, 91, 91, 102, 102, 102, 102, 132, 132, 136, 136, 140, 140, 141, 141, 166, 166, 167, 167, 182, 182, 188, 188, 197, 197, 206, 206, 215, 215, 216, 216, 261, 261, 262, 262, 295, 295, 295, 295, 361, 361, 366, 366, 394, 394, 394, 394, 421, 421, 422, 422, 484, 484, 485, 485, 821, 821, 822, 822, 935, 935, 948, 948], "q = (0, 1/2, 0)": [39, 39, 51, 51, 59, 59, 64, 64, 64, 64, 75, 75, 76, 76, 81, 81, 90, 90, 100, 100, 100, 100, 104, 104, 121, 121, 121, 121, 128, 128, 129, 129, 142, 142, 143, 143, 159, 159, 162, 162, 174, 174, 177, 177, 208, 208, 209, 209, 217, 217, 217, 217, 284, 284, 284, 284, 329, 329, 329, 329, 344, 344, 346, 346, 380, 380, 380, 380, 415, 415, 415, 415, 465, 465, 465, 465, 832, 832, 839, 839, 930, 930, 937, 937], "q = (0, 1/2, 1/2)": [39, 39, 49, 49, 57, 57, 62, 62, 64, 64, 75, 75, 78, 78, 82, 82, 89, 89, 97, 97, 103, 103, 105, 105, 121, 121, 122, 122, 127, 127, 130, 130, 142, 142, 143, 143, 159, 159, 162, 162, 174, 174, 177, 177, 208, 208, 209, 209, 216, 216, 217, 217, 283, 283, 284, 284, 328, 328, 329, 329, 345, 345, 345, 345, 380, 380, 381, 381, 415, 415, 415, 415, 465, 465, 465, 465, 832, 832, 839, 839, 930, 930, 937, 937], "q = (1/2, 1/2, 1/2)": [49, 49, 49, 49, 61, 61, 61, 61, 69, 69, 69, 69, 79, 79, 79, 79, 92, 92, 92, 92, 103, 103, 103, 103, 121, 121, 121, 121, 128, 128, 128, 128, 141, 141, 141, 141, 162, 162, 162, 162, 176, 176, 176, 176, 207, 207, 207, 207, 217, 217, 217, 217, 284, 284, 284, 284, 329, 329, 329, 329, 345, 345, 345, 345, 382, 382, 382, 382, 415, 415, 415, 415, 465, 465, 465, 465, 835, 835, 835, 835, 933, 933, 933, 933], "q = (1/2, 1/2, 0)": [51, 51, 51, 51, 62, 62, 62, 62, 67, 67, 67, 67, 80, 80, 80, 80, 93, 93, 93, 93, 102, 102, 102, 102, 121, 121, 121, 121, 128, 128, 128, 128, 141, 141, 141, 141, 162, 162, 162, 162, 176, 176, 176, 176, 206, 206, 206, 206, 218, 218, 218, 218, 284, 284, 284, 284, 329, 329, 329, 329, 345, 345, 345, 345, 382, 382, 382, 382, 415, 415, 415, 415, 465, 465, 465, 465, 835, 835, 835, 835, 933, 933, 933, 933]}, "dispersion_cm-1": {"(ζ, 0, 0)": {"ζ = 0": [0, 0, 0, 34, 45, 46, 53, 54, 56, 56, 58, 61, 62, 67, 68, 69, 83, 85, 86, 86, 89, 91, 92, 98, 104, 104, 109, 114, 131, 132, 133, 137, 140, 141, 142, 142, 163, 164, 165, 173, 176, 180, 188, 191, 196, 197, 206, 207, 212, 213, 215, 221, 261, 262, 262, 262, 294, 295, 296, 296, 356, 358, 365, 371, 389, 394, 395, 398, 421, 421, 422, 423, 482, 483, 485, 486, 818, 820, 824, 824, 931, 933, 941, 955], "ζ = 1/4*": [10, 16, 29, 29, 44, 47, 54, 55, 55, 56, 57, 58, 64, 67, 67, 75, 79, 86, 87, 88, 89, 91, 91, 97, 100, 101, 107, 112, 130, 132, 134, 137, 140, 140, 142, 142, 163, 166, 167, 171, 178, 180, 188, 191, 196, 197, 206, 207, 212, 214, 215, 220, 261, 262, 262, 262, 294, 295, 296, 296, 357, 358, 366, 371, 391, 394, 396, 398, 421, 421, 422, 423, 482, 483, 486, 486, 819, 819, 824, 824, 931, 933, 943, 952], "ζ = 1/2": [20, 20, 32, 32, 51, 51, 52, 52, 57, 57, 58, 58, 67, 67, 68, 68, 82, 82, 88, 88, 91, 91, 95, 95, 96, 96, 106, 106, 130, 130, 137, 137, 138, 138, 142, 142, 165, 165, 169, 169, 179, 179, 190, 190, 197, 197, 206, 206, 213, 213, 217, 217, 261, 261, 262, 262, 295, 295, 296, 296, 357, 357, 369, 369, 393, 393, 397, 397, 421, 421, 422, 422, 483, 483, 486, 486, 819, 819, 824, 824, 933, 933, 947, 947]}, "(0, ζ, 0)": {"ζ = 0": [0, 0, 0, 34, 45, 46, 53, 54, 56, 56, 58, 61, 62, 67, 68, 69, 83, 85, 86, 86, 89, 92, 98, 104, 104, 106, 109, 121, 131, 132, 133, 140, 141, 142, 142, 146, 163, 164, 165, 166, 173, 180, 188, 188, 196, 206, 206, 207, 212, 213, 215, 217, 261, 262, 262, 266, 295, 296, 296, 313, 356, 358, 365, 366, 387, 389, 394, 395, 420, 421, 422, 423, 482, 483, 485, 486, 818, 820, 824, 856, 931, 933, 941, 953], "ζ = 1/4*": [18, 22, 45, 48, 55, 57, 59, 59, 61, 63, 66, 67, 80, 81, 82, 87, 89, 90, 94, 94, 100, 103, 103, 104, 106, 107, 108, 118, 129, 131, 131, 132, 138, 140, 142, 146, 162, 162, 164, 164, 169, 173, 179, 181, 201, 205, 206, 208, 213, 214, 216, 216, 274, 276, 276, 278, 307, 308, 308, 316, 352, 354, 357, 359, 382, 384, 388, 389, 417, 418, 418, 419, 474, 475, 477, 477, 825, 827, 829, 851, 930, 932, 936, 946], "ζ = 1/2": [39, 39, 51, 51, 59, 59, 64, 64, 64, 64, 75, 75, 76, 76, 81, 81, 90, 90, 100, 100, 100, 100, 104, 104, 121, 121, 121, 121, 128, 128, 129, 129, 142, 142, 143, 143, 159, 159, 162, 162, 174, 174, 177, 177, 208, 208, 209, 209, 217, 217, 217, 217, 284, 284, 284, 284, 329, 329, 329, 329, 344, 344, 346, 346, 380, 380, 380, 380, 415, 415, 415, 415, 465, 465, 465, 465, 832, 832, 839, 839, 930, 930, 937, 937]}, "(0, 0, ζ)": {"ζ = 0": [0, 0, 0, 34, 45, 46, 53, 54, 56, 56, 58, 61, 62, 67, 68, 69, 83, 86, 86, 89, 91, 92, 94, 98, 104, 104, 106, 110, 131, 132, 133, 137, 140, 142, 142, 149, 164, 165, 165, 166, 173, 187, 188, 188, 196, 197, 206, 207, 212, 213, 217, 224, 261, 262, 262, 262, 294, 295, 296, 296, 356, 363, 365, 366, 387, 390, 394, 395, 420, 421, 422, 423, 482, 483, 485, 486, 818, 820, 824, 824, 931, 933, 953, 955], "ζ = 1/4*": [12, 13, 27, 31, 40, 46, 51, 54, 54, 59, 61, 63, 64, 65, 67, 75, 75, 86, 87, 89, 91, 92, 95, 97, 102, 102, 107, 109, 130, 132, 137, 137, 141, 141, 142, 147, 164, 165, 166, 166, 175, 186, 187, 187, 196, 197, 206, 207, 212, 213, 218, 223, 261, 262, 262, 262, 295, 295, 295, 296, 358, 363, 364, 365, 387, 389, 394, 395, 420, 421, 422, 423, 482, 484, 485, 486, 819, 820, 823, 824, 931, 933, 953, 955], "ζ = 1/2": [22, 22, 27, 27, 48, 48, 52, 52, 56, 56, 62, 62, 65, 65, 65, 65, 85, 85, 87, 87, 91, 91, 94, 94, 102, 102, 108, 108, 132, 132, 139, 139, 141, 141, 142, 142, 164, 164, 166, 166, 180, 180, 187, 187, 197, 197, 207, 207, 213, 213, 221, 221, 262, 262, 262, 262, 295, 295, 296, 296, 361, 361, 364, 364, 388, 388, 394, 394, 421, 421, 422, 422, 484, 484, 485, 485, 821, 821, 822, 822, 932, 932, 954, 954]}}, "density_of_states": {"bin_width_cm-1": 50, "percent_of_modes": [5, 21, 16, 10, 9, 6, 5, 8, 5, 5, 0, 0, 0, 0, 0, 0, 5, 0, 5, 0]}, "mean_frequency_cm-1": 265, "mean_frequency_by_element_cm-1": {"Ba": 81, "B": 645, "As": 164, "S": 241}, "debye_temperature_of_the_mean_frequency_K": 508, "widest_gap_cm-1": 332, "branch_groups": [{"branches": 36, "range_cm-1": [0, 149], "kinetic_energy_percent": {"S": 47, "Ba": 31, "As": 20}}, {"branches": 16, "range_cm-1": [159, 224], "kinetic_energy_percent": {"S": 78, "As": 13}}, {"branches": 4, "range_cm-1": [261, 284], "kinetic_energy_percent": {"S": 76, "As": 17}}, {"branches": 4, "range_cm-1": [294, 329], "kinetic_energy_percent": {"S": 85, "As": 12}}, {"branches": 4, "range_cm-1": [344, 371], "kinetic_energy_percent": {"S": 81, "As": 18}}, {"branches": 4, "range_cm-1": [379, 398], "kinetic_energy_percent": {"S": 75, "As": 23}}, {"branches": 4, "range_cm-1": [415, 423], "kinetic_energy_percent": {"B": 85, "S": 14}}, {"branches": 4, "range_cm-1": [465, 486], "kinetic_energy_percent": {"S": 99}}, {"branches": 4, "range_cm-1": [818, 856], "kinetic_energy_percent": {"B": 86, "S": 14}}, {"branches": 4, "range_cm-1": [929, 955], "kinetic_energy_percent": {"B": 83, "S": 16}}], "zero_point_energy_meV_per_atom": 49.2, "vibrational_free_energy_meV_per_atom": {"50 K": 48, "100 K": 44, "200 K": 27, "298 K": 0, "600 K": -121, "1000 K": -339}, "vibrational_entropy_J_per_K_mol_atoms": {"50 K": 4.2, "100 K": 11.1, "200 K": 22.2, "298 K": 30.1, "600 K": 45.9, "1000 K": 58.2}, "isochoric_heat_capacity_J_per_K_mol_atoms": {"50 K": 7.0, "100 K": 13.0, "200 K": 18.6, "298 K": 21.0, "600 K": 23.6, "1000 K": 24.4}, "isochoric_specific_heat_at_298_K_J_per_g_K": 0.419, "mean_on_site_force_constant_N_per_m": {"Ba": 65, "B": 317, "As": 174, "S": 159}, "rms_displacement_along_one_axis_at_298_K_Å": {"Ba": 0.125, "B": 0.114, "As": 0.122, "S": 0.132}, "rms_displacement_along_one_axis_at_0_K_Å": {"Ba": 0.043, "B": 0.062, "As": 0.047, "S": 0.059}, "rms_displacement_by_axis_at_298_K_Å": {"Ba": {"a": 0.123, "b": 0.132, "c": 0.119}, "B": {"a": 0.124, "b": 0.098, "c": 0.117}, "As": {"a": 0.127, "b": 0.112, "c": 0.125}, "S": {"a": 0.145, "b": 0.127, "c": 0.122}}}, "structure": {"cell": {"a": 9.589, "b": 6.13, "c": 11.722}, "sites": [["Ba", "4c", 0.0233, 0.25, 0.1697], ["B", "4c", 0.3095, 0.25, 0.955], ["As", "4c", 0.1967, 0.25, 0.524], ["S", "4c", 0.3416, 0.25, 0.1034], ["S", "4c", 0.4139, 0.25, 0.5872], ["S", "8d", 0.214, 0.5002, 0.3731]], "relaxed_in": "r²SCAN+rVV10", "starting_structure": "a guess, made by putting other elements into another crystal's structure, and relaxing or resizing it with learned potentials"}, "ground_state": {"method": "r²SCAN+rVV10", "program": "dft", "energy_above_hull_meV_per_atom": 0, "magnetic_order": "none"}, "notes_on_the_results": {"notes": ["The zone's boundary is listed only where a wave doubles the cell. The softest mode there has 47% of its kinetic energy on Ba, 34% on S and 16% on As, and moves the atoms mostly along b."]}, "run_times": {"this_property": ["r²SCAN+rVV10 single point, 111 runs: from 14 s (28 atoms, 32 k-points) to 59 s (56 atoms, 16 k-points) on 16 vCPUs, summing to 48 min.", "r²SCAN DFPT permittivity and Born charges with their ground state (28 atoms, 24 k-points, further k-points of its own for the field's response): 90 s on 16 vCPUs (AMD EPYC).", "phonopy, phonon spectrum and thermal properties from given force constants (28 atoms): 4 s on 4 vCPUs (AMD EPYC).", "phonopy, phonon density of states from given force constants (28 atoms): 2 s on 4 vCPUs (AMD EPYC).", "phonopy, phonon dispersion from given force constants (28 atoms): 2 s on 4 vCPUs (AMD EPYC).", "Together these used 13 vCPU-hours."]}}